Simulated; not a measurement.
{"series": "Thermal ALD from Ni(EtCp)2 and Al(CH3)3 and then H2", "what_changes": "the film or its face", "about": "These values are gathered from the members' own records, and the series may have further members that aren't given here. A pair of members is compared in the methods that have both. The methods disagree on it if two put it in opposite orders, each by more than any stated margin, and it's otherwise too close to tell if one is within that margin. Signs are counted likewise. A percentage is null where the mean size is within the margin. Agreement between methods doesn't show that they're right.", "quantities": [{"quantity": "the lowest temperature at which one dose of the precursor by itself leaves a C atom a nm² in broken ligands, in K", "methods_and_checks": ["Our own mean-field simulations of thermal ALD on one face of the film, every 25 °C from 50 to 650 °C, with rate constants from plane-wave DFT: rev-vdW-DF2's structures and vibrations, and each functional's single points. Doses are 10 Pa of the precursor for 2 s and 100 Pa of each co-reactant for 10 s. optB88-vdW is close kin to rev-vdW-DF2, and RPBE has no dispersion, which can give a molecule a false barrier to landing. The model has only the film's own surface and buries free carbon only where a quantity says so, so it can miss the decomposition that ends a real window. It assumes that by-products never return, so that an uphill cycle can run, that a dose of Si or B limits itself, and that just one layer of a compound film can react in a cycle, and mixes freely. It also assumes that H and a co-reactant's own species don't crowd the precursor's, though in DFT's layers they do. Many windows rest on that, so a note gives rev-vdW-DF2's value with shared crowding where it differs. Each cycle has its own list of steps, whose choice can change a carbon-bearing precursor's growth hundreds of times, and decide whether there is any. A full layer can jam, since a step's products need their whole size in it, which can give a false lack of growth. Growth can be very sensitive to those sizes: making one residue 7% smaller cut one cycle's a hundredfold, and giving fragments that differ only in H their own sizes, in place of one, moved some onsets by over 200 K, in several functionals alike. Growth counts as the film's where it's near its composition, the precursor doesn't go on depositing with its residues, and no one foreign solid stays favoured, with over one atom a nm² of its foreign elements on the face, through all the doses (in unlimited growth, the precursor's) of the last cycle, or of most of the last ones where they swing. One usually is after some dose, so a real film may be impure. Growth doesn't count as self-limited where a longer dose of the precursor, or of a co-reactant with Al or Zn, was found to raise the deposit steeply, to several layers. All four functionals put every checked deposition from a halide, a carbonyl or RuO4 too far uphill, by about half of its enthalpy's mean size, so a lack of growth, or etching, may be false even where they agree. This model missed our pass mark against published processes (70% of each outcome right, and temperatures within 50 K, better than guessing their median and 75% in order). So did an earlier version, whose cases guided its changes. It ran at its own doses, on flat faces, and is fitted to no case, but wasn't built blind to any. Growth counted, self-limited or not, at any temperature that the paper tried, unless one foreign solid stayed favoured. The figures are rev-vdW-DF2's. Its new cases are too few for a pass. Of 6 processes that grew the metal, it grew it in 3, but all of those are just old cases with one more dose. In 6 that grew an oxide or a nitride, it grew no metal, but nothing else either. For 7 precursors, its temperatures of decomposition were a mean 219 K from the published ones (42% of the absolute temperature; +162 K with its sign), or 120 K (23%; +40 K) if their carbon can become graphite, against 85 K for guessing their median. Many of the published ones are only upper bounds, and one is disputed. On the old cases, which are no test of the changes, it grew the metal in 19 of the 24 that did (RPBE in 4, and rev-vdW-DF2 in 2 if every adsorbate crowds every other), and wrongly in 3 of the 11 that didn't. It was off by 78 K (16%; +58 K) in 18 lowest reported temperatures of growth, against 47 K for guessing, and by 267 K (50%; +255 K) in 8 of decomposition, or 126 K (24%; +37 K) with graphite, against 86 K. Temperatures outside 50 to 650 °C count as those ends, and without graphite 9 of the 15 precursors didn't decompose below 650 °C. Most of the processes that grew the metal burn the ligands of Ru, Rh or Ir, and none confirms the model's growth from a chloride, or of a silicide or an aluminide. The model also missed our pass mark on published processes for Co, Cu, Ni, Pt, W and four nitrides, with no silicide or aluminide among them. They were listed beforehand, but the model was then changed after runs on closely related cycles, and a few weren't calculated. In rev-vdW-DF2 it grew the metal in 13 of 15 that did (7 if every adsorbate crowds every other, and 4 in RPBE), though two of those were only a Cu precursor's own decomposition. The count stayed at 13 until more of nitrogen's steps were added, which made it 14, but that came after these results had been seen, so the gain is no test. It grew the metal in just 2 of 12 more that had been set aside as poorer tests. It grew a conducting nitride in 2 of 10 that did, and only from 450 °C. Of 28 that gave an oxide, another nitride or nothing, it wrongly grew the conductor in 11 (4 with that crowding), and nothing in 14. With O₂ or O₃ as the only co-reactant, all 12 processes of Co, Cu, Ni and W really gave oxides, but it gave the metal in 7. It was off by a mean 122 K (23% of the absolute temperature; +89 K with its sign) in 11 lowest reported temperatures of growth, most of all on the nitrides, against 79 K for guessing their median. In 11 temperatures of decomposition, many only bounds and none on Cu or Ni, it was off by 264 K (51%; +264 K), or 135 K (26%; +84 K) with graphite, against 66 K. Those figures count as 650 °C the 2 that didn't grow below that, and the 7 that didn't decompose (1 with graphite)."], "members": [{"member": "NiAl(100)", "note": "Perhaps lower in rev-vdW-DF2, r²SCAN+rVV10, optB88-vdW and RPBE. The precursor's carbon has no sink in the model's main runs, so any that stays shuts the face, and limits the growth by assumption. A lack of deposition by the precursor alone, or a window's upper end, is therefore no sign that it's stable. In the other limit, if its carbon can also become graphite with no barrier, which may be too easy, the precursor alone first goes on depositing at 400 °C in rev-vdW-DF2. Only bare C atoms and chains become graphite, so any other fragments can jam the face, and delay that by over 100 K.", "rev-vdW-DF2": 323.0, "r²SCAN+rVV10": 323.0, "optB88-vdW": 323.0, "RPBE": 323.0}, {"member": "NiAl(110)", "note": "None up to 923 K in rev-vdW-DF2 and RPBE. Perhaps lower in r²SCAN+rVV10. Any metal from the precursor by itself grows at this compound face's rates, though it would soon cover the face, so such growth may be false. The precursor's carbon has no sink in the model's main runs, so any that stays shuts the face, and limits the growth by assumption. A lack of deposition by the precursor alone, or a window's upper end, is therefore no sign that it's stable. In the other limit, if its carbon can also become graphite with no barrier, which may be too easy, the precursor alone first goes on depositing at 225 °C in rev-vdW-DF2. Only bare C atoms and chains become graphite, so any other fragments can jam the face, and delay that by over 100 K.", "r²SCAN+rVV10": 323.0, "optB88-vdW": 498.0}, {"member": "Ni₂Al₃(10-11)", "note": "None up to 923 K in RPBE. Perhaps lower in rev-vdW-DF2 and optB88-vdW. The precursor's carbon has no sink in the model's main runs, so any that stays shuts the face, and limits the growth by assumption. A lack of deposition by the precursor alone, or a window's upper end, is therefore no sign that it's stable. In the other limit, if its carbon can also become graphite with no barrier, which may be too easy, the precursor alone first goes on depositing at 400 °C in rev-vdW-DF2. Only bare C atoms and chains become graphite, so any other fragments can jam the face, and delay that by over 100 K.", "rev-vdW-DF2": 323.0, "r²SCAN+rVV10": 348.0, "optB88-vdW": 323.0}], "agreement": {"margin": 25.0, "all methods but RPBE": {"on_each_member's_sign": {"agree": 3, "disagree": 0}, "on_each_pair's_order": {"agree": 0, "disagree": 0, "too_close_to_tell": 3}}, "all methods": {"on_each_member's_sign": {"agree": 3, "disagree": 0}, "on_each_pair's_order": {"agree": 0, "disagree": 0, "too_close_to_tell": 3}}, "optB88-vdW against r²SCAN+rVV10": {"on_each_member's_sign": {"agree": 3, "disagree": 0}, "on_each_pair's_order": {"agree": 0, "disagree": 0, "too_close_to_tell": 3}, "mean_difference": 50.0, "mean_absolute_difference_as_percent_of_the_mean_size": 20.1, "mean_absolute_difference_in_changes_between_members_as_percent_of_their_mean_size": null}, "rev-vdW-DF2 against r²SCAN+rVV10": {"on_each_member's_sign": {"agree": 2, "disagree": 0}, "on_each_pair's_order": {"agree": 0, "disagree": 0, "too_close_to_tell": 1}, "mean_difference": -12.5, "mean_absolute_difference_as_percent_of_the_mean_size": 3.7, "mean_absolute_difference_in_changes_between_members_as_percent_of_their_mean_size": null}}}, {"quantity": "the lowest temperature at which the precursor by itself goes on depositing if its carbon can also become graphite with no barrier, in K", "methods_and_checks": ["Our own mean-field simulations of thermal ALD on one face of the film, every 25 °C from 50 to 650 °C, with rate constants from plane-wave DFT: rev-vdW-DF2's structures and vibrations, and each functional's single points. Doses are 10 Pa of the precursor for 2 s and 100 Pa of each co-reactant for 10 s. optB88-vdW is close kin to rev-vdW-DF2, and RPBE has no dispersion, which can give a molecule a false barrier to landing. The model has only the film's own surface and buries free carbon only where a quantity says so, so it can miss the decomposition that ends a real window. It assumes that by-products never return, so that an uphill cycle can run, that a dose of Si or B limits itself, and that just one layer of a compound film can react in a cycle, and mixes freely. It also assumes that H and a co-reactant's own species don't crowd the precursor's, though in DFT's layers they do. Many windows rest on that, so a note gives rev-vdW-DF2's value with shared crowding where it differs. Each cycle has its own list of steps, whose choice can change a carbon-bearing precursor's growth hundreds of times, and decide whether there is any. A full layer can jam, since a step's products need their whole size in it, which can give a false lack of growth. Growth can be very sensitive to those sizes: making one residue 7% smaller cut one cycle's a hundredfold, and giving fragments that differ only in H their own sizes, in place of one, moved some onsets by over 200 K, in several functionals alike. Growth counts as the film's where it's near its composition, the precursor doesn't go on depositing with its residues, and no one foreign solid stays favoured, with over one atom a nm² of its foreign elements on the face, through all the doses (in unlimited growth, the precursor's) of the last cycle, or of most of the last ones where they swing. One usually is after some dose, so a real film may be impure. Growth doesn't count as self-limited where a longer dose of the precursor, or of a co-reactant with Al or Zn, was found to raise the deposit steeply, to several layers. All four functionals put every checked deposition from a halide, a carbonyl or RuO4 too far uphill, by about half of its enthalpy's mean size, so a lack of growth, or etching, may be false even where they agree. This model missed our pass mark against published processes (70% of each outcome right, and temperatures within 50 K, better than guessing their median and 75% in order). So did an earlier version, whose cases guided its changes. It ran at its own doses, on flat faces, and is fitted to no case, but wasn't built blind to any. Growth counted, self-limited or not, at any temperature that the paper tried, unless one foreign solid stayed favoured. The figures are rev-vdW-DF2's. Its new cases are too few for a pass. Of 6 processes that grew the metal, it grew it in 3, but all of those are just old cases with one more dose. In 6 that grew an oxide or a nitride, it grew no metal, but nothing else either. For 7 precursors, its temperatures of decomposition were a mean 219 K from the published ones (42% of the absolute temperature; +162 K with its sign), or 120 K (23%; +40 K) if their carbon can become graphite, against 85 K for guessing their median. Many of the published ones are only upper bounds, and one is disputed. On the old cases, which are no test of the changes, it grew the metal in 19 of the 24 that did (RPBE in 4, and rev-vdW-DF2 in 2 if every adsorbate crowds every other), and wrongly in 3 of the 11 that didn't. It was off by 78 K (16%; +58 K) in 18 lowest reported temperatures of growth, against 47 K for guessing, and by 267 K (50%; +255 K) in 8 of decomposition, or 126 K (24%; +37 K) with graphite, against 86 K. Temperatures outside 50 to 650 °C count as those ends, and without graphite 9 of the 15 precursors didn't decompose below 650 °C. Most of the processes that grew the metal burn the ligands of Ru, Rh or Ir, and none confirms the model's growth from a chloride, or of a silicide or an aluminide. The model also missed our pass mark on published processes for Co, Cu, Ni, Pt, W and four nitrides, with no silicide or aluminide among them. They were listed beforehand, but the model was then changed after runs on closely related cycles, and a few weren't calculated. In rev-vdW-DF2 it grew the metal in 13 of 15 that did (7 if every adsorbate crowds every other, and 4 in RPBE), though two of those were only a Cu precursor's own decomposition. The count stayed at 13 until more of nitrogen's steps were added, which made it 14, but that came after these results had been seen, so the gain is no test. It grew the metal in just 2 of 12 more that had been set aside as poorer tests. It grew a conducting nitride in 2 of 10 that did, and only from 450 °C. Of 28 that gave an oxide, another nitride or nothing, it wrongly grew the conductor in 11 (4 with that crowding), and nothing in 14. With O₂ or O₃ as the only co-reactant, all 12 processes of Co, Cu, Ni and W really gave oxides, but it gave the metal in 7. It was off by a mean 122 K (23% of the absolute temperature; +89 K with its sign) in 11 lowest reported temperatures of growth, most of all on the nitrides, against 79 K for guessing their median. In 11 temperatures of decomposition, many only bounds and none on Cu or Ni, it was off by 264 K (51%; +264 K), or 135 K (26%; +84 K) with graphite, against 66 K. Those figures count as 650 °C the 2 that didn't grow below that, and the 7 that didn't decompose (1 with graphite)."], "members": [{"member": "NiAl(100)", "note": "No temperature can be given in RPBE. With shared crowding, none. The precursor's carbon has no sink in the model's main runs, so any that stays shuts the face, and limits the growth by assumption. A lack of deposition by the precursor alone, or a window's upper end, is therefore no sign that it's stable. In the other limit, if its carbon can also become graphite with no barrier, which may be too easy, the precursor alone first goes on depositing at 400 °C in rev-vdW-DF2. Only bare C atoms and chains become graphite, so any other fragments can jam the face, and delay that by over 100 K.", "rev-vdW-DF2": 673.0, "r²SCAN+rVV10": 723.0, "optB88-vdW": 673.0}, {"member": "NiAl(110)", "note": "No temperature can be given in RPBE. Any metal from the precursor by itself grows at this compound face's rates, though it would soon cover the face, so such growth may be false. The precursor's carbon has no sink in the model's main runs, so any that stays shuts the face, and limits the growth by assumption. A lack of deposition by the precursor alone, or a window's upper end, is therefore no sign that it's stable. In the other limit, if its carbon can also become graphite with no barrier, which may be too easy, the precursor alone first goes on depositing at 225 °C in rev-vdW-DF2. Only bare C atoms and chains become graphite, so any other fragments can jam the face, and delay that by over 100 K.", "rev-vdW-DF2": 498.0, "r²SCAN+rVV10": 623.0, "optB88-vdW": 523.0}, {"member": "Ni₂Al₃(10-11)", "note": "No temperature can be given in RPBE. With shared crowding, none. The precursor's carbon has no sink in the model's main runs, so any that stays shuts the face, and limits the growth by assumption. A lack of deposition by the precursor alone, or a window's upper end, is therefore no sign that it's stable. In the other limit, if its carbon can also become graphite with no barrier, which may be too easy, the precursor alone first goes on depositing at 400 °C in rev-vdW-DF2. Only bare C atoms and chains become graphite, so any other fragments can jam the face, and delay that by over 100 K.", "rev-vdW-DF2": 673.0, "r²SCAN+rVV10": 723.0, "optB88-vdW": 673.0}], "agreement": {"margin": 25.0, "all methods": {"on_each_member's_sign": {"agree": 3, "disagree": 0}, "on_each_pair's_order": {"agree": 2, "disagree": 0, "too_close_to_tell": 1}}, "r²SCAN+rVV10 against rev-vdW-DF2": {"on_each_member's_sign": {"agree": 3, "disagree": 0}, "on_each_pair's_order": {"agree": 2, "disagree": 0, "too_close_to_tell": 1}, "mean_difference": 75.0, "mean_absolute_difference_as_percent_of_the_mean_size": 12.2, "mean_absolute_difference_in_changes_between_members_as_percent_of_their_mean_size": 42.9}, "optB88-vdW against rev-vdW-DF2": {"on_each_member's_sign": {"agree": 3, "disagree": 0}, "on_each_pair's_order": {"agree": 2, "disagree": 0, "too_close_to_tell": 1}, "mean_difference": 8.33, "mean_absolute_difference_as_percent_of_the_mean_size": 1.4, "mean_absolute_difference_in_changes_between_members_as_percent_of_their_mean_size": 14.3}}}, {"quantity": "the width of the film's window of self-limited growth up to 400 °C, in K (25 for each temperature in it)", "methods_and_checks": ["Our own mean-field simulations of thermal ALD on one face of the film, every 25 °C from 50 to 650 °C, with rate constants from plane-wave DFT: rev-vdW-DF2's structures and vibrations, and each functional's single points. Doses are 10 Pa of the precursor for 2 s and 100 Pa of each co-reactant for 10 s. optB88-vdW is close kin to rev-vdW-DF2, and RPBE has no dispersion, which can give a molecule a false barrier to landing. The model has only the film's own surface and buries free carbon only where a quantity says so, so it can miss the decomposition that ends a real window. It assumes that by-products never return, so that an uphill cycle can run, that a dose of Si or B limits itself, and that just one layer of a compound film can react in a cycle, and mixes freely. It also assumes that H and a co-reactant's own species don't crowd the precursor's, though in DFT's layers they do. Many windows rest on that, so a note gives rev-vdW-DF2's value with shared crowding where it differs. Each cycle has its own list of steps, whose choice can change a carbon-bearing precursor's growth hundreds of times, and decide whether there is any. A full layer can jam, since a step's products need their whole size in it, which can give a false lack of growth. Growth can be very sensitive to those sizes: making one residue 7% smaller cut one cycle's a hundredfold, and giving fragments that differ only in H their own sizes, in place of one, moved some onsets by over 200 K, in several functionals alike. Growth counts as the film's where it's near its composition, the precursor doesn't go on depositing with its residues, and no one foreign solid stays favoured, with over one atom a nm² of its foreign elements on the face, through all the doses (in unlimited growth, the precursor's) of the last cycle, or of most of the last ones where they swing. One usually is after some dose, so a real film may be impure. Growth doesn't count as self-limited where a longer dose of the precursor, or of a co-reactant with Al or Zn, was found to raise the deposit steeply, to several layers. All four functionals put every checked deposition from a halide, a carbonyl or RuO4 too far uphill, by about half of its enthalpy's mean size, so a lack of growth, or etching, may be false even where they agree. This model missed our pass mark against published processes (70% of each outcome right, and temperatures within 50 K, better than guessing their median and 75% in order). So did an earlier version, whose cases guided its changes. It ran at its own doses, on flat faces, and is fitted to no case, but wasn't built blind to any. Growth counted, self-limited or not, at any temperature that the paper tried, unless one foreign solid stayed favoured. The figures are rev-vdW-DF2's. Its new cases are too few for a pass. Of 6 processes that grew the metal, it grew it in 3, but all of those are just old cases with one more dose. In 6 that grew an oxide or a nitride, it grew no metal, but nothing else either. For 7 precursors, its temperatures of decomposition were a mean 219 K from the published ones (42% of the absolute temperature; +162 K with its sign), or 120 K (23%; +40 K) if their carbon can become graphite, against 85 K for guessing their median. Many of the published ones are only upper bounds, and one is disputed. On the old cases, which are no test of the changes, it grew the metal in 19 of the 24 that did (RPBE in 4, and rev-vdW-DF2 in 2 if every adsorbate crowds every other), and wrongly in 3 of the 11 that didn't. It was off by 78 K (16%; +58 K) in 18 lowest reported temperatures of growth, against 47 K for guessing, and by 267 K (50%; +255 K) in 8 of decomposition, or 126 K (24%; +37 K) with graphite, against 86 K. Temperatures outside 50 to 650 °C count as those ends, and without graphite 9 of the 15 precursors didn't decompose below 650 °C. Most of the processes that grew the metal burn the ligands of Ru, Rh or Ir, and none confirms the model's growth from a chloride, or of a silicide or an aluminide. The model also missed our pass mark on published processes for Co, Cu, Ni, Pt, W and four nitrides, with no silicide or aluminide among them. They were listed beforehand, but the model was then changed after runs on closely related cycles, and a few weren't calculated. In rev-vdW-DF2 it grew the metal in 13 of 15 that did (7 if every adsorbate crowds every other, and 4 in RPBE), though two of those were only a Cu precursor's own decomposition. The count stayed at 13 until more of nitrogen's steps were added, which made it 14, but that came after these results had been seen, so the gain is no test. It grew the metal in just 2 of 12 more that had been set aside as poorer tests. It grew a conducting nitride in 2 of 10 that did, and only from 450 °C. Of 28 that gave an oxide, another nitride or nothing, it wrongly grew the conductor in 11 (4 with that crowding), and nothing in 14. With O₂ or O₃ as the only co-reactant, all 12 processes of Co, Cu, Ni and W really gave oxides, but it gave the metal in 7. It was off by a mean 122 K (23% of the absolute temperature; +89 K with its sign) in 11 lowest reported temperatures of growth, most of all on the nitrides, against 79 K for guessing their median. In 11 temperatures of decomposition, many only bounds and none on Cu or Ni, it was off by 264 K (51%; +264 K), or 135 K (26%; +84 K) with graphite, against 66 K. Those figures count as 650 °C the 2 that didn't grow below that, and the 7 that didn't decompose (1 with graphite)."], "members": [{"member": "NiAl(100)", "note": "The precursor's carbon has no sink in the model's main runs, so any that stays shuts the face, and limits the growth by assumption. A lack of deposition by the precursor alone, or a window's upper end, is therefore no sign that it's stable. In the other limit, if its carbon can also become graphite with no barrier, which may be too easy, the precursor alone first goes on depositing at 400 °C in rev-vdW-DF2. Only bare C atoms and chains become graphite, so any other fragments can jam the face, and delay that by over 100 K.", "rev-vdW-DF2": 0.0, "r²SCAN+rVV10": 0.0, "optB88-vdW": 0.0, "RPBE": 0.0}, {"member": "NiAl(110)", "note": "Any metal from the precursor by itself grows at this compound face's rates, though it would soon cover the face, so such growth may be false. The precursor's carbon has no sink in the model's main runs, so any that stays shuts the face, and limits the growth by assumption. A lack of deposition by the precursor alone, or a window's upper end, is therefore no sign that it's stable. In the other limit, if its carbon can also become graphite with no barrier, which may be too easy, the precursor alone first goes on depositing at 225 °C in rev-vdW-DF2. Only bare C atoms and chains become graphite, so any other fragments can jam the face, and delay that by over 100 K. ", "rev-vdW-DF2": 0.0, "r²SCAN+rVV10": 0.0, "optB88-vdW": 0.0, "RPBE": 0.0}, {"member": "Ni₂Al₃(10-11)", "note": "The precursor's carbon has no sink in the model's main runs, so any that stays shuts the face, and limits the growth by assumption. A lack of deposition by the precursor alone, or a window's upper end, is therefore no sign that it's stable. In the other limit, if its carbon can also become graphite with no barrier, which may be too easy, the precursor alone first goes on depositing at 400 °C in rev-vdW-DF2. Only bare C atoms and chains become graphite, so any other fragments can jam the face, and delay that by over 100 K. In rev-vdW-DF2 at 200 °C a dose converts or removes nearly all of the main solid in the one layer within reach, so with a deeper reach it might go on.", "rev-vdW-DF2": 0.0, "r²SCAN+rVV10": 0.0, "optB88-vdW": 0.0, "RPBE": 0.0}], "agreement": {"margin": 25.0, "all methods but RPBE": {"on_each_member's_sign": {"agree": 0, "disagree": 0, "too_close_to_tell": 3}, "on_each_pair's_order": {"agree": 0, "disagree": 0, "too_close_to_tell": 3}}, "all methods": {"on_each_member's_sign": {"agree": 0, "disagree": 0, "too_close_to_tell": 3}, "on_each_pair's_order": {"agree": 0, "disagree": 0, "too_close_to_tell": 3}}, "r²SCAN+rVV10 against rev-vdW-DF2": {"on_each_member's_sign": {"agree": 0, "disagree": 0, "too_close_to_tell": 3}, "on_each_pair's_order": {"agree": 0, "disagree": 0, "too_close_to_tell": 3}, "mean_difference": 0.0, "mean_absolute_difference_as_percent_of_the_mean_size": null, "mean_absolute_difference_in_changes_between_members_as_percent_of_their_mean_size": null}, "optB88-vdW against rev-vdW-DF2": {"on_each_member's_sign": {"agree": 0, "disagree": 0, "too_close_to_tell": 3}, "on_each_pair's_order": {"agree": 0, "disagree": 0, "too_close_to_tell": 3}, "mean_difference": 0.0, "mean_absolute_difference_as_percent_of_the_mean_size": null, "mean_absolute_difference_in_changes_between_members_as_percent_of_their_mean_size": null}, "RPBE against rev-vdW-DF2": {"on_each_member's_sign": {"agree": 0, "disagree": 0, "too_close_to_tell": 3}, "on_each_pair's_order": {"agree": 0, "disagree": 0, "too_close_to_tell": 3}, "mean_difference": 0.0, "mean_absolute_difference_as_percent_of_the_mean_size": null, "mean_absolute_difference_in_changes_between_members_as_percent_of_their_mean_size": null}}}]}